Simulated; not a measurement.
{"formula": "V3S2", "space_group": "I4/mmm", "property": "altermagnetism and spin splitting", "method": {"name": "r²SCAN+rVV10", "program": "dft", "known_error": "Its classing of a given order agreed with a second analysis for all 137 antiferromagnets in our tests, so it is as sure as the calculated order and structure."}, "notes": ["In the calculated order, spins are opposed in all of the V1–V2 pairs at 2.68 Å and in none of the V2–V2 pairs at 3.04 Å. An element's sites are numbered as they come in the structure. The real crystal's pattern can be another.", "The remaining notes are on the crystal's structure and ground state.", "r²SCAN+rVV10 can give a metal moments that are too large, or that the real one lacks, and can choose the wrong order."], "caution": "The crystal's structure or ground state is in some doubt; see the notes after the results.", "values": {"is_altermagnet": false, "largest_spin_moment_within_a_sphere_μB": 1.29}, "structure": {"cell": {"a": 3.115, "c": 15.376}, "sites": [["V", "2a", 0, 0, 0], ["V", "4e", 0, 0, 0.4011], ["S", "4e", 0, 0, 0.1603]], "relaxed_in": "r²SCAN+rVV10", "starting_structure": "a guess, made by putting other elements into a known structure and scaling its cell"}, "ground_state": {"method": "r²SCAN+rVV10", "program": "dft", "energy_above_hull_meV_per_atom": 211, "magnetic_order": "antiferromagnetic", "kind_of_order_is_decided_in_this_method": false}, "notes_on_the_results": {"notes": ["It isn't an altermagnet, since a translation takes one spin's atoms to the other's, which makes the two spins' bands the same at every k-point. None of the orders that were searched is one.", "The remaining notes are on the crystal's structure and ground state.", "The magnetic order is undecided, since the lowest states are too close to rank with confidence."]}}